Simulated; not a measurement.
{"formula": "Ra2Pb3O8", "space_group": "C2/m", "property": "orbital make-up of the electronic states", "method": {"name": "r²SCAN, with Löwdin's projections of the states", "program": "our DFT code", "known_error": "In our tests on 61 crystals, our DFT code and VASP agreed within 0.05 eV on a centre and 1 point on a share nine times in ten, but another choice of orbitals often changes a share by 10 to 60% of itself, and typically moves a centre by 0.1 eV, or by 0.3 for an early metal's d and 0.7 for a metal's p."}, "notes": ["Our DFT code projects the states on free atoms' orbitals, made orthogonal by Löwdin's method, and our own script averages over energy, so counts and shares are approximate.", "A shell's centre is the mean energy of the middle 80% of its filled states, over all its element's atoms, and its marks are the means around their 10% and 90% points. Its count includes its share of the bonds, so a formally empty shell has one too.", "What a shell has below the lowest energy that is counted, as in the 2s bands of N, O and F, is left out, so its count can be short.", "Energies are from the valence-band top, and states are counted down to −12 eV, or −17 for Pb 6s. A shell may have gaps between its marks, so its centre is a mean and needn't be a level. Weight in a distant band can pull a mark far out, and the centre too.", "The shares of the highest filled and the lowest empty state are means over any states that are degenerate with them. Those within 0.3 eV can differ, since a flatter band nearby can outweigh that state.", "The rest of the states lies in shells that aren't named, such as most elements' outer s, or in no orbital, as between the atoms. At the lowest empty state it is so large that the named shells are a poor description. Most metals' empty p shells aren't projected on, so their neighbours' counts and shares take in part of that weight.", "The empty d shell of Ra is projected on for the shares, and not for the counts.", "The d shell of Ra is wide enough to take in part of the neighbours' states, so its weight in the filled states can be too high.", "These states are calculated without spin–orbit coupling, which would split Pb 6p.", "The remaining notes are on the crystal's structure and ground state.", "Nearly all the compounds of Ra from which the hull is built are copies of like elements' compounds, so a missing competing phase is likelier than usual.", "The gap in r²SCAN is typically 20 to 30% too narrow, by our tests."], "structure": {"cell": {"a": 13.044, "b": 6.838, "c": 5.74, "beta": 110.4}, "sites": [["Ra", "4i", 0.2829, 0, 0.8312], ["Pb", "2a", 0, 0, 0], ["Pb", "4h", 0, 0.2594, 0.5], ["O", "4i", 0.0938, 0, 0.405], ["O", "4i", 0.393, 0, 0.5147], ["O", "8j", 0.0962, 0.2162, 0.8874]], "relaxed_in": "r²SCAN", "starting_structure": "a guess, made by putting other elements into another crystal's structure, with its cell estimated from like compounds, by learned potentials and a fit to DFT's volumes"}, "values": {"filled_shells": {"Pb 6s": {"electrons_per_atom": 1.0, "centre_eV": -6.43, "lower_mark_eV": -7.4, "upper_mark_eV": -5.6}, "Pb 6p": {"electrons_per_atom": 0.9, "centre_eV": -2.8, "lower_mark_eV": -3.7, "upper_mark_eV": -1.6}, "O 2p": {"electrons_per_atom": 5.0, "centre_eV": -1.46, "lower_mark_eV": -4.4, "upper_mark_eV": -0.3}}, "shares_within_0.3_eV_of_the_valence_band_top_percent": {"O 2p": 93, "Ra 6d": 1, "the rest": 5}, "shares_within_0.3_eV_of_the_conduction_band_bottom_percent": {"O 2p": 36, "Pb 6s": 22, "Ra 6d": 3, "the rest": 38}, "shares_of_the_highest_filled_state_percent": {"O 2p": 94, "the rest": 5}, "shares_of_the_lowest_empty_state_percent": {"O 2p": 32, "Pb 6s": 21, "Ra 6d": 3, "the rest": 44}}, "ground_state": {"method": "r²SCAN", "program": "our DFT code", "energy_above_hull_meV_per_atom": 9, "magnetic_order": "none"}, "run_times": {"this_property": ["Our DFT code, r²SCAN single point with density of states, 2 runs (13 atoms, 5×5×5 k-mesh, 1,100-point k-mesh for the density of states): 63 to 65 s each on 16 vCPUs (Intel Xeon).", "Of these, the runs added for the analysis of the shells (methods run: r²SCAN) used 17 vCPU-minutes.", "Of these, the runs added for the analysis of the band edges (methods run: r²SCAN) used 17 vCPU-minutes.", "A calculation may also rest on runs that weren't added for it."]}}